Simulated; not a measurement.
{"film": "amorphous Ga–Zn oxide (Ga:Zn = 1:1)", "defect": "an oxygen vacancy", "series": "Oxygen vacancies in amorphous Ga–Zn oxide (Ga:Zn = 1:1), from site to site", "method": "Plane-wave PAW DFT in our DFT code, at the one k-point (¼, ¼, ¼) and at the film's own fixed lattice. r²SCAN found the structures, with the middle of a smooth cutoff at 330 eV in the searches and then at 540 eV. HSE06, DD-PBE0 and HISS are single points at those structures, at 510 eV. DD-PBE0 has 1/ε∞ = 0.306 of exact exchange, by the film's calculated ε∞, and HISS is a double range-separated hybrid. An even number of electrons was relaxed without spin, and then tested for a lower magnetic state in r²SCAN, but in the hybrids only at saddles with a narrow gap. \"HSE06, relaxed\" is no single point, but has each structure converged again in HSE06. At each charge DFT relaxed starting structures about the site, and for a full shell that stayed there a learned potential proposed more. The lowest form at the site was taken, which needn't be the lowest in the cell. Where hops were searched, it then settled, step by step, into any lower minimum that it reaches with its electrons kept, either over less than 0.2 eV or, if that minimum is no hop away, by a way no higher than its lowest hop. Values are for the settled form unless they say otherwise. A vacancy lies at that O site of the perfect film which is left over when all O are matched to those by the least movement, so it can move while trapped electrons stay on some of the same metals. An ionised one often settles at another site, and its main level then includes that move. Annealing, which wasn't done, would let an ionised one find lower sites and the glass close up further about it, and so raise its levels. A hop moves an O or H by over 1.5 Å to another site, or changes what an H is bonded to. It keeps any trapped electrons at every minimum and saddle on its way, and in r²SCAN has a barrier back of at least 0.15 eV. Its barrier is r²SCAN's highest saddle over the start, with no zero-point energy or correction for images. Where it has several, those within 0.1 eV of that one were tested too, and some lower ones, as where its prefactor is large. Its rate adds the waiting time over any of them that lengthens the wait by a quarter or more in some method. An untested one may still be the slowest. A rate is along that one way, and counts no time in any minimum but the start. A hop's end may fall further. A single hop may be undone, so these aren't the activation energies of diffusion. Climbing-image nudged elastic bands (NEBs) ran towards the likeliest neighbouring minima. A saddle was sought at each hump, and any that converged was relaxed down both sides, until saddles, or NEBs with no hump, joined the two ends, or a few rounds had run. The lowest hops found are given, with each sort of end in turn. Rates are from harmonic transition-state theory with quantum modes and no thermal expansion, times Skodje and Truhlar's tunnelling factor for a parabolic barrier. A prefactor is one saddle's rate divided by exp(−barrier/kT), so it includes the zero-point energy, which the barrier leaves out. Every method's rate has r²SCAN's prefactor, in which any other mode within 15 cm⁻¹ of zero counts as 15. The modes are the whole cell's, at the lower cutoff. Structures and charges are r²SCAN's. In, Ga and Zn count as bonded to O within 2.65, 2.35 and 2.5 Å, and to H within 2.45, 2.2 and 2.25. A bond to O is broken or made if it passes that by 0.15 Å on both sides. Coordinates are in Å from the O, the vacant site, the H or the middle of two H.", "film's_making": "The film is modelled by 8 cubic, periodic and stoichiometric cells of 162 atoms, with no surface and no hydrogen of their own. A learned potential cooled each from a melt, at 10 K/ps from 1,900 to 700 K, at no pressure. r²SCAN relaxed the cells to zero pressure, though a cube keeps a shear stress of about 1 GPa, and aged them: it put a vacancy (neutral, and +2) or a proton at each O, or a hydride beside each metal atom, relaxed, undid that and relaxed again, and kept any form that was over 0.04 eV lower with no O–O or metal–metal bond. A wider search can still find lower ones. A sputtered or ALD film isn't made so, and its structure may differ.", "known_errors": "At 34 sites r²SCAN's search was repeated with twice the effort and another seed. Of their 50 lowest barriers, 37 stayed within 0.05 eV. The rest moved by a median of 24%, and three several-fold, mostly as the defect began in another form. At the full cutoff and with opposite finite differences, 12 hops' r²SCAN prefactors moved by 0.08 of a decade (root mean square; 20%), but the harmonic approximation itself wasn't tested. Converged again in cells eight times as large, in r²SCAN at the lower cutoff, 61 barriers moved by 0.10 eV (root mean square; 12% of their mean), and most where the defect rearranges the film widely. Nine more had saddles whose filled level lay over r²SCAN's conduction edge or within 0.3 eV of it, and at least four of those ionised. Even with their electrons kept at the defect, the nine fell by 25% on average (17% in HSE06 at those structures), and two by over 75%. At the same structures, 31 r²SCAN barriers differed in VASP by 0.05 eV (root mean square; 6%). Against the RPA at the same structures, 36 barriers of defects with H were on average 12% lower in r²SCAN, and 7 to 8% in HSE06 and DD-PBE0, while HISS's scattered by 12%. For 24 of bare vacancies, the root mean square difference was 5% in HSE06 and DD-PBE0, 10% in r²SCAN and 14% in HISS. ", "lab_check": "We found no measured barrier or rate that is known to be this defect's, so these values are unchecked. Models of films' anneals and transistors' drift that were built on like calculations have missed their tests against measurements.", "cell": {"atoms": "Ga36 Zn36 O90", "side_Å": 12.64, "film's_density_g/cm³": 5.17}, "site": "cell 4, site 106 (GaZn2), an O that was chosen at random, apart from its cell's others", "charges": [{"charge": "+2", "start": {"vacant_O_site_in_the_perfect_film,_which_isn't_the_chosen_one": {"its_metals_(and_how_many_O_each_has)": "Ga at 1.88 Å (5 O), Zn at 1.91 Å (4 O), Zn at 1.98 Å (5 O), Zn at 2.34 Å (5 O)", "Bader_charge_e": -1.28, "electron's_potential_energy_over_the_mean_at_O_eV": 0.21}}, "search": "19 relaxations at neighbouring places, 125 NEBs and 118 saddles", "hops": [{"hop": "the vacancy moves", "saddles_on_the_way": 5, "at_the_highest": "a rearrangement on the way", "film's_change": {"furthest_move": "O by 2.41 Å", "move_over_0.5_Å": "9 O, 3 Ga and 8 Zn", "bonds_broken": "3 Ga–O and 13 Zn–O", "bonds_made": "3 Ga–O and 10 Zn–O"}, "saddle": {"its_unstable_mode_moves_most": "Ga", "moving_O's_metals": "Zn at 1.91 Å (4 O), Zn at 1.93 Å (4 O), Ga at 2.16 Å (5 O)", "atoms_within_3.5_Å_of_the_moving_O_xyz": "O 0.00 0.00 0.00; Zn 1.37 -1.22 -0.52; Zn -1.11 0.64 -1.44; Ga -1.42 -0.39 1.58; Ga 0.68 1.92 1.80; O -0.82 1.18 2.36; O -2.76 -0.17 0.23; O -0.75 -2.05 1.78; O 0.10 1.94 -2.34; O 0.80 3.05 0.45; O 1.39 -2.03 -2.42; Ga 1.25 2.95 -1.37", "imaginary_wavenumber_cm⁻¹": 83}, "end": {"metals_about_the_emptied_site": "GaZn2"}, "end_over_the_start_eV": {"r²SCAN": 1.25, "HSE06": 1.34, "DD-PBE0": 1.46, "HISS": 1.56, "HSE06, relaxed": 1.3}, "barrier_eV": {"r²SCAN": 1.76, "HSE06": 1.84, "DD-PBE0": 1.97, "HISS": 2.05, "HSE06, relaxed": 1.84}, "barrier's_range_across_methods": {"eV": 0.29, "percent_of_their_mean": 15}, "zero-point_change_eV": -0.05, "rates": {"100 °C": {"prefactor_THz": 700.0, "log10_of_the_rate_per_second": {"r²SCAN": -8.9, "HSE06": -10.0, "DD-PBE0": -11.7, "HISS": -12.8, "HSE06, relaxed": -10.0}, "range_in_decades": 3.9}, "250 °C": {"prefactor_THz": 630.0, "log10_of_the_rate_per_second": {"r²SCAN": -2.2, "HSE06": -2.9, "DD-PBE0": -4.2, "HISS": -4.9, "HSE06, relaxed": -2.9}, "range_in_decades": 2.8}, "400 °C": {"prefactor_THz": 600.0, "log10_of_the_rate_per_second": {"r²SCAN": 1.6, "HSE06": 1.0, "DD-PBE0": 0.1, "HISS": -0.6, "HSE06, relaxed": 1.0}, "range_in_decades": 2.2}}}, {"hop": "the vacancy moves", "saddles_on_the_way": 5, "film's_change": {"furthest_move": "O by 2.79 Å", "move_over_0.5_Å": "13 O, 5 Ga and 12 Zn", "bonds_broken": "5 Ga–O and 11 Zn–O", "bonds_made": "5 Ga–O and 12 Zn–O"}, "saddle": {"its_unstable_mode_moves_most": "Ga", "moving_O's_metals": "Zn at 1.87 Å (3 O), Zn at 2.10 Å (4 O), Zn at 2.11 Å (4 O)", "atoms_within_3.5_Å_of_the_moving_O_xyz": "O 0.00 0.00 0.00; Zn -1.44 1.02 0.62; Zn -0.33 -1.88 -0.86; Zn 1.09 -0.70 1.67; Ga 0.84 2.13 -0.87; O 1.26 -2.16 0.37; Zn 2.18 -0.95 -1.07; O -0.24 2.64 0.59; O 2.37 1.10 -1.19; O 0.95 -1.58 -2.46; O -3.14 0.90 -0.08; O 1.08 0.47 3.21", "imaginary_wavenumber_cm⁻¹": 99}, "end": {"metals_about_the_emptied_site": "Ga2Zn2"}, "end_over_the_start_eV": {"r²SCAN": 1.02, "HSE06": 1.0, "DD-PBE0": 1.12, "HISS": 1.28, "HSE06, relaxed": 1.0}, "barrier_eV": {"r²SCAN": 1.92, "HSE06": 1.95, "DD-PBE0": 2.07, "HISS": 2.23, "HSE06, relaxed": 1.95}, "barrier's_range_across_methods": {"eV": 0.31, "percent_of_their_mean": 15}, "zero-point_change_eV": -0.07, "rates": {"100 °C": {"prefactor_THz": 480.0, "log10_of_the_rate_per_second": {"r²SCAN": -11.3, "HSE06": -11.6, "DD-PBE0": -13.3, "HISS": -15.5, "HSE06, relaxed": -11.6}, "range_in_decades": 4.2}, "250 °C": {"prefactor_THz": 410.0, "log10_of_the_rate_per_second": {"r²SCAN": -3.9, "HSE06": -4.1, "DD-PBE0": -5.3, "HISS": -6.9, "HSE06, relaxed": -4.2}, "range_in_decades": 3.0}, "400 °C": {"prefactor_THz": 380.0, "log10_of_the_rate_per_second": {"r²SCAN": 0.2, "HSE06": 0.0, "DD-PBE0": -0.9, "HISS": -2.1, "HSE06, relaxed": 0.0}, "range_in_decades": 2.3}}}, {"hop": "the vacancy moves", "saddles_on_the_way": 7, "at_the_highest": "a rearrangement on the way", "film's_change": {"furthest_move": "O by 2.57 Å", "move_over_0.5_Å": "11 O, 2 Ga and 7 Zn", "bonds_broken": "3 Ga–O and 14 Zn–O", "bonds_made": "5 Ga–O and 11 Zn–O"}, "saddle": {"its_unstable_mode_moves_most": "Ga", "moving_O's_metals": "Zn at 1.92 Å (4 O), Zn at 1.95 Å (4 O), Zn at 1.95 Å (4 O)", "atoms_within_3.5_Å_of_the_moving_O_xyz": "O 0.00 0.00 0.00; Zn 0.34 0.43 1.84; Zn -1.24 -0.25 -1.48; Zn 1.28 0.66 -1.32; O -0.07 -1.56 2.42; Ga 0.77 -2.55 1.13; O 0.23 -0.04 -2.90; O 2.35 0.42 1.99; O -1.79 1.73 -1.89; O 3.06 -0.04 -1.05; O -2.12 -1.98 -1.66; Zn -2.50 2.32 -0.09; O 1.27 2.74 -1.71; O 0.34 2.14 2.73", "imaginary_wavenumber_cm⁻¹": 131}, "end": {"metals_about_the_emptied_site": "GaZn3"}, "end_over_the_start_eV": {"r²SCAN": 1.68, "HSE06": 1.76, "DD-PBE0": 1.85, "HISS": 1.98, "HSE06, relaxed": 1.75}, "barrier_eV": {"r²SCAN": 2.09, "HSE06": 2.12, "DD-PBE0": 2.21, "HISS": 2.25, "HSE06, relaxed": 2.12}, "barrier's_range_across_methods": {"eV": 0.16, "percent_of_their_mean": 7}, "zero-point_change_eV": -0.03, "other_saddles_that_slow_it": [{"over_r²SCAN's_highest_eV": {"r²SCAN": -0.16, "HSE06": -0.11, "DD-PBE0": -0.11, "HISS": -0.04}, "imaginary_wavenumber_cm⁻¹": 76, "zero-point_change_eV": -0.06, "prefactor_THz": {"100 °C": 100.0, "250 °C": 81.0, "400 °C": 74.0}}], "rates": {"100 °C": {"prefactor_THz": 76.0, "log10_of_the_rate_per_second": {"r²SCAN": -14.4, "HSE06": -14.8, "DD-PBE0": -16.0, "HISS": -16.6, "HSE06, relaxed": -14.8}, "range_in_decades": 2.2}, "250 °C": {"prefactor_THz": 75.0, "log10_of_the_rate_per_second": {"r²SCAN": -6.3, "HSE06": -6.6, "DD-PBE0": -7.5, "HISS": -8.0, "HSE06, relaxed": -6.6}, "range_in_decades": 1.7}, "400 °C": {"prefactor_THz": 74.0, "log10_of_the_rate_per_second": {"r²SCAN": -1.8, "HSE06": -2.1, "DD-PBE0": -2.7, "HISS": -3.2, "HSE06, relaxed": -2.1}, "range_in_decades": 1.3}}, "notes": ["Its rates count the other saddle given too, while the barrier and the prefactor beside them are those of r²SCAN's highest alone. A height over it is from single points at both saddles, as the search left them, with spin tested only at a narrow gap. Relaxed HSE06 takes HSE06's."]}]}, {"charge": "0", "start": {"vacant_O_site_in_the_perfect_film": {"its_metals_(and_how_many_O_each_has)": "Ga at 1.84 Å (4 O), Zn at 1.90 Å (4 O), Zn at 1.92 Å (5 O)", "Bader_charge_e": -1.31, "electron's_potential_energy_over_the_mean_at_O_eV": 0.12}, "trapped_electrons": {"of_the_highest_filled_level": "Zn with 3 O has 16% (and gains 0.54 e), Ga with 3 O has 15% (and gains 0.58 e), Zn with 4 O has 7% (and gains 0.19 e)", "closest_of_those_metals": "Zn–Ga at 2.48 Å, against 3.12 in the perfect film"}}, "search": "12 relaxations at neighbouring places, 50 NEBs and 47 saddles", "ionising": "It can give electrons to the conduction band. In r²SCAN the lowest such way found has its top 1.58 eV over the start. That is only an upper bound, and has no rate, since the band lies well over its true edge at this k-point. That way is lower than any hop that was found at this charge, so in r²SCAN it would probably ionise first.", "hops": [{"hop": "the vacancy moves", "saddles_on_the_way": 3, "at_the_highest": "a rearrangement on the way", "film's_change": {"furthest_move": "O by 2.94 Å", "move_over_0.5_Å": "3 O and 3 Zn", "bonds_broken": "2 Ga–O and 3 Zn–O", "bonds_made": "6 Zn–O"}, "saddle": {"its_unstable_mode_moves_most": "O", "moving_O's_metals": "Ga at 1.89 Å (3 O), Zn at 2.02 Å (4 O), Zn at 2.13 Å (5 O), Ga at 2.14 Å (4 O)", "atoms_within_3.5_Å_of_the_moving_O_xyz": "O 0.00 0.00 0.00; Ga -0.21 0.15 1.87; Zn 2.01 -0.12 -0.15; Zn -0.53 -1.95 -0.66; Ga -0.04 1.79 -1.18; O 1.80 1.43 -1.51; O -1.98 0.19 2.25; O -1.24 1.24 -2.48; O 2.74 -1.77 -0.54; O 0.64 1.44 2.92; O -2.22 -1.92 -1.67; O -1.88 -2.56 1.30; O 3.14 0.92 1.15", "imaginary_wavenumber_cm⁻¹": 226}, "end": {"trapped_electrons": {"in_a_bond_whose_level_is_mixed_with_r²SCAN's_highest_valence_state,_or_lies_under_it": "Ga with 3 O (and gains 0.55 e), Ga with 3 O (and gains 0.66 e)", "closest_of_those_metals": "Ga–Ga at 2.53 Å, against 3.14 in the perfect film"}, "metals_about_the_emptied_site": "Ga2Zn2"}, "end_over_the_start_eV": {"r²SCAN": 0.06, "HSE06": -0.03, "DD-PBE0": -0.06, "HISS": -0.1, "HSE06, relaxed": -0.03}, "barrier_eV": {"r²SCAN": 1.82, "HSE06": 1.98, "DD-PBE0": 2.1, "HISS": 2.28, "HSE06, relaxed": 1.99}, "barrier's_range_across_methods": {"eV": 0.46, "percent_of_their_mean": 22}, "zero-point_change_eV": -0.07, "rates": {"100 °C": {"prefactor_THz": 400.0, "log10_of_the_rate_per_second": {"HSE06": -12.1, "DD-PBE0": -13.8, "HISS": -16.2, "HSE06, relaxed": -12.3}, "range_in_decades": 4.0}, "250 °C": {"prefactor_THz": 330.0, "log10_of_the_rate_per_second": {"HSE06": -4.5, "DD-PBE0": -5.7, "HISS": -7.4, "HSE06, relaxed": -4.6}, "range_in_decades": 2.9}, "400 °C": {"prefactor_THz": 300.0, "log10_of_the_rate_per_second": {"HSE06": -0.3, "DD-PBE0": -1.3, "HISS": -2.6, "HSE06, relaxed": -0.4}, "range_in_decades": 2.2}}, "notes": ["At the saddle, in r²SCAN, the highest filled level lies over the conduction edge or within 0.3 eV of it, so in a larger cell the band may take its electrons.", "At the saddle, in HSE06, DD-PBE0 and HISS, two electrons are unpaired, though the structure was found without spin."]}], "notes": ["Its first way out only rearranged the O about it, while its electrons stayed on the same two metals. The search went on past such minima, and counted them as its own site."]}], "note_on_the_runs": "A run of rough relaxations has up to four, with the time of all and the steps of the longest.", "run_times": ["rough r²SCAN relaxations of a search, in our DFT code, 9 runs (161 atoms): 321 to 1,142 s each on 4 vCPUs (AMD EPYC, Intel Xeon).", "rough r²SCAN bands, with their saddles and descents, in our DFT code, 92 runs (161 atoms): 199 to 6,474 s each on 4 vCPUs (AMD EPYC, Intel Xeon).", "rough r²SCAN bands, with their saddles and descents, in our DFT code, 83 runs (161 atoms): 119 to 2,975 s each on 8 vCPUs (AMD EPYC, Intel Xeon).", "r²SCAN saddle search and single point, in our DFT code, 4 runs (161 atoms): 156 to 749 s each on 8 vCPUs (AMD EPYC, Intel Xeon).", "single points in HSE06, DD-PBE0, HISS, with the search for lower states, in our DFT code, 8 runs (161 atoms): 37 to 204 s each on one H100.", "HSE06 saddle search and single point, in our DFT code, 4 runs (161 atoms): 24 to 32 s each on one H100.", "r²SCAN relaxation and single point, in our DFT code, 5 runs (161 atoms): 154 to 413 s each on 8 vCPUs (AMD EPYC, Intel Xeon).", "HSE06 relaxation and single point, in our DFT code, 4 runs (161 atoms): 20 to 29 s each on one H100.", "the whole cell's rough r²SCAN force constants, by finite differences, in our DFT code, 8 runs (161 atoms): 150 to 182 s each on one H100.", "single points in r²SCAN, HSE06, DD-PBE0, HISS, with the search for lower states, in our DFT code, 4 runs (161 atoms): 38 to 53 s each on one H100."]}